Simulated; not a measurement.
{"formula": "Ca4Ni4Sn3", "space_group": "Cmcm", "property": "Bader charges", "method": {"name": "r²SCAN, with Bader's analysis of the density", "program": "our DFT code", "known_error": "In our tests on over 100 crystals, our DFT code's and VASP's mean charges of an element differed by 0.01 e in the median, and by about 0.3 e at most, in perchlorates, where our DFT code's match a calculation with all the electrons."}, "notes": ["Sites are numbered by element in the order of the structure's list, and are given only where an element's atoms differ by 0.05 e or more.", "A Bader charge is not an oxidation state: in a salt it's usually smaller, and in an alloy it also counts how the atoms share the space.", "Our own script averages the atoms' charges, and gives any maximum of the density on a bond between two like atoms of a non-metal or metalloid to those atoms.", "Electrons between the atoms, as in an electride, count as an atom's unless the density has a maximum there.", "The values leave out spin–orbit coupling."], "values": {"mean_charges_e": {"Ca": 1.35, "Ni": -0.7, "Sn": -0.87}, "charges_of_unlike_sites_e": {"Ca1": 1.4, "Ca2": 1.34, "Ca3": 1.34, "Ni1": -0.79, "Ni2": -0.62, "Sn1": -1.5, "Sn2": -0.55}, "mean_basin_volumes_Å3": {"Ca": 15.2, "Ni": 20.4, "Sn": 33.2}}, "structure": {"cell": {"a": 4.421, "b": 10.69, "c": 20.478}, "sites": [["Ca", "4a", 0, 0, 0], ["Ca", "4c", 0, 0.2927, 0.25], ["Ca", "8f", 0, 0.4169, 0.648], ["Ni", "8f", 0, 0.1354, 0.641], ["Ni", "8f", 0, 0.2597, 0.534], ["Sn", "4c", 0, 0.9922, 0.25], ["Sn", "8f", 0, 0.3018, 0.0875]], "relaxed_in": "r²SCAN", "starting_structure": "a guess, made by putting other elements into another crystal's structure, and relaxing or resizing it with learned potentials"}, "ground_state": {"method": "r²SCAN", "program": "our DFT code", "energy_above_hull_meV_per_atom": 22, "magnetic_order": "none"}, "run_times": {"this_property": ["Our DFT code, r²SCAN single point with Bader charges (22 atoms, 192 k-points): 60 s on 16 vCPUs (Intel Xeon)."]}}